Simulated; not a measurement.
{"material": "P4₂/mnm GeO₂(100) on P4₂/mnm MgF₂(101)", "family": "junctions of semiconductors and insulators", "design": {"substrate": "MgF2", "film": "GeO2", "fit": 1}, "method": "One abrupt interface between two stoichiometric slabs in vacuum, at 0 K, with the film strained to the substrate. Indices are on the axes of each space group's standard setting. Each crystal was relaxed beforehand in r²SCAN+rVV10 in VASP. The learned potential PET-MAD ranked its faces and endings, and with D3 chose the arrangement, and but for magnetic metals and some other magnets set the film's thinning and inner displacements and each slab's far face, which DFT holds as they are. r²SCAN+rVV10 in our DFT code (PAW, 480 eV, dipole correction) relaxed up to 6 Å on each side of the interface, and the same atoms of each slab alone, for up to three pairs of endings. The values are those of the pair with the highest work of separation less the cost of its two cuts, which is the potential's less what the bare slabs gain in DFT. Band edges are those of the unstrained bulk crystals in HSE06, plus any spin–orbit shift from r²SCAN in VASP, lined up by the atoms' potentials in each slab's middle, and followed to the interface along any field there.", "check_against_measurements": {"summary": "The valence offsets were compared with published measurements on 103 pairs, whatever face was measured, and the conduction offsets on 40, many of them derived from measured gaps. They were 0.91 and 0.93 eV off (root mean square). Half of the valence offsets were within 0.38 eV, but 19 missed by over 1 eV, and the worst by 3.9 eV. Sorted afterwards, those with a face that is said to be made neutral by a partly filled plane, or with a warning of a field, did no better than predicting no change, and those with a gap of over 6 eV were about 1.2 eV off. The work and the dipole are unchecked. About a fifth of the library was added after this comparison: most of its magnets, ordered alloys and semimetals, every crystal of over 24 atoms, and those with Pr, Nd or a noble gas.", "properties": {"valence offset": {"bar": "missed, with a mean error in a change of 0.92 eV, against a bar of 0.35 and 1.76 for predicting no change", "least_change_taken_as_resolved": "0.95 eV"}, "conduction offset": {"bar": "missed, with a mean error in a change of 0.70 eV, against a bar of 0.35 and 1.42 for predicting no change", "least_change_taken_as_resolved": "0.95 eV"}}}, "warnings": ["Nothing tests how far the two crystals would react in time, or whether this interface could be grown. Other faces, endings or oxygen contents can give very different values."], "substrate": {"formula": "MgF2", "space_group": "P4_2/mnm", "lattice_lengths_A": [4.586, 4.586, 3.027], "face": "(101)", "cells_in_the_ending": 1, "outer_planes_before_relaxing": "F₂, Mg₂ at 0.8 Å, F₂ at 1.5 Å, F₂ at 2.5 Å", "on_the_relaxed_bare_face": "each element's outermost atom lies at a depth of 0.0 Å for F and 0.8 Å for Mg", "hse06_gap_eV": 9.63, "r2scan_rvv10_gap_without_spin_orbit_coupling_eV": 8.14, "spin_orbit_coupling_included": false, "bare_ionisation_energy_eV": 10.65, "bare_electron_affinity_eV": 1.02}, "film": {"formula": "GeO2", "space_group": "P4_2/mnm", "lattice_lengths_A": [4.4, 4.4, 2.875], "face": "(100)", "cells_in_the_ending": 1, "outer_planes_before_relaxing": "O, Ge at 0.9 Å, O at 1.7 Å, O at 2.2 Å", "on_the_relaxed_bare_face": "each element's outermost atom lies at a depth of 0.0 Å for O and 1.0 Å for Ge", "note": "The lattice lengths are the unstrained crystal's, and the bare levels the strained film's.", "hse06_gap_eV": 3.75, "r2scan_rvv10_gap_without_spin_orbit_coupling_eV": 2.51, "spin_orbit_coupling_included": true, "bare_ionisation_energy_eV": 9.79, "bare_electron_affinity_eV": 6.04}, "fit": "2 cells of GeO₂(100) on 1 of MgF₂(101), with [010] along [010], in 25.2 Å² and 96 atoms; the film is strained by +4.2% and −4.4% in the plane and +0.1% along its normal", "values": {"valence_offset_eV": 2.3, "conduction_offset_eV": -3.59, "work_of_separation_J_per_m2": 1.7, "shortest_distance_across_A": 2.0, "interface_dipole_eV": 1.43, "alignment": "straddling (type I), with the lower conduction edge in GeO₂ and the higher valence edge in GeO₂"}, "standard_errors": {}, "definitions": {"valence_offset_eV": "The film's valence edge less the substrate's.", "conduction_offset_eV": "The film's conduction edge less the substrate's.", "work_of_separation_J_per_m2": "The energy to part the interface into two relaxed slabs, with the film still strained.", "shortest_distance_across_A": "The shortest distance between an atom of the substrate and one of the film.", "interface_dipole_eV": "How far joining raises the film's levels against the substrate's, from where a common vacuum level puts them."}, "search": ["the learned potential PET-MAD, with D3's dispersion, relaxed 32 placings, and has a work of separation of 1.66 J/m² for this one", "MgF₂ ends, before relaxing and in one cell of its face, in F₂, Mg₂ at 0.8 Å, F₂ at 1.5 Å, F₂ at 2.5 Å", "GeO₂ ends, before relaxing and in one cell of its face, in O, Ge at 0.9 Å, O at 1.7 Å, O at 2.2 Å"], "other_endings": [], "bonding": "shortest distance across 2.00 Å (O–Mg, the film's atom first); contacts within 1.17 times their covalent radii and 0.7 Å of both atoms' shortest: O–Mg 7.9 per nm² at 2.00–2.01 Å", "structure": {"cell_A": [[4.586, 0.0, 0.0], [0.0, 5.495, 0.0], [0.0, 0.0, 51.2]], "symbols": "F F Mg Mg F F F F Mg Mg F F F F Mg Mg F F F F Mg Mg F F F F Mg Mg F F F F Mg Mg F F F F Mg Mg F F F F Mg Mg F F O Ge O O Ge O O Ge O O Ge O O Ge O O Ge O O Ge O O Ge O O Ge O O Ge O O Ge O O Ge O O Ge O O Ge O O Ge O O Ge O", "substrate_atoms": 48, "positions_from_the_learned_potential_A": [[1.38, 5.0, 6.88], [0.91, 2.26, 6.89], [0.13, 0.72, 7.67], [2.16, 3.47, 7.67], [3.19, 1.84, 8.34], [3.69, 4.58, 8.34], [1.39, 3.35, 9.46], [0.9, 0.6, 9.46], [4.57, 4.5, 10.17], [2.31, 1.75, 10.17], [3.19, 0.16, 10.94], [3.69, 2.9, 10.94], [1.39, 1.68, 11.95], [0.9, 4.43, 11.95], [0.0, 2.84, 12.71], [2.29, 0.09, 12.71], [3.2, 4.0, 13.48], [3.68, 1.25, 13.48], [1.39, 0.01, 14.47], [0.9, 2.76, 14.47], [0.0, 1.17, 15.24], [2.29, 3.92, 15.24], [3.2, 2.33, 16.0], [3.68, 5.08, 16.0], [1.39, 3.84, 17.0], [0.9, 1.1, 17.0], [0.0, 5.0, 17.77], [2.29, 2.25, 17.77], [3.2, 0.66, 18.53], [3.68, 3.41, 18.53], [1.39, 2.18, 19.53], [0.9, 4.92, 19.53], [0.0, 3.33, 20.29], [2.29, 0.59, 20.29], [3.22, 4.52, 21.08], [3.66, 1.76, 21.07], [1.35, 0.49, 22.03], [0.95, 3.23, 22.03], [4.58, 1.66, 22.83], [2.28, 4.45, 22.83], [3.27, 2.91, 23.6], [3.59, 0.15, 23.69], [1.26, 4.28, 24.52], [0.97, 1.52, 24.54], [0.02, 0.02, 25.48], [2.29, 2.76, 25.26], [3.36, 1.39, 26.28], [3.39, 4.14, 26.28], [3.83, 4.15, 44.32], [4.34, 0.03, 43.3], [0.82, 4.15, 42.51], [3.03, 0.03, 41.99], [2.11, 4.15, 41.13], [1.28, 0.03, 40.24], [3.57, 4.15, 39.82], [4.41, 0.03, 38.92], [0.66, 4.16, 38.02], [2.95, 0.04, 37.62], [2.11, 4.15, 36.72], [1.27, 0.03, 35.82], [3.57, 4.15, 35.42], [4.41, 0.03, 34.52], [0.66, 4.16, 33.62], [2.95, 0.04, 33.21], [2.11, 4.15, 32.31], [1.27, 0.03, 31.43], [3.55, 4.16, 30.98], [4.42, 0.03, 30.11], [0.73, 4.15, 29.26], [3.07, 0.03, 28.7], [2.08, 4.16, 27.92], [1.26, 0.03, 27.06], [3.83, 1.41, 44.32], [4.34, 2.78, 43.3], [0.82, 1.41, 42.51], [3.03, 2.78, 41.99], [2.11, 1.41, 41.13], [1.28, 2.78, 40.24], [3.57, 1.41, 39.82], [4.41, 2.78, 38.92], [0.66, 1.41, 38.02], [2.95, 2.78, 37.62], [2.11, 1.41, 36.72], [1.27, 2.78, 35.82], [3.57, 1.4, 35.42], [4.41, 2.78, 34.52], [0.66, 1.41, 33.62], [2.95, 2.78, 33.21], [2.11, 1.41, 32.31], [1.27, 2.78, 31.43], [3.55, 1.4, 30.98], [4.41, 2.78, 30.11], [0.72, 1.41, 29.26], [3.07, 2.78, 28.72], [2.08, 1.4, 27.92], [1.33, 2.78, 27.02]], "relaxed_positions_A": [[1.38, 5.0, 6.88], [0.91, 2.26, 6.89], [0.13, 0.72, 7.67], [2.16, 3.47, 7.67], [3.19, 1.84, 8.34], [3.69, 4.58, 8.34], [1.39, 3.35, 9.46], [0.9, 0.6, 9.46], [4.57, 4.5, 10.17], [2.31, 1.75, 10.17], [3.19, 0.16, 10.94], [3.69, 2.9, 10.94], [1.39, 1.68, 11.95], [0.9, 4.43, 11.95], [0.0, 2.84, 12.71], [2.29, 0.09, 12.71], [3.2, 4.0, 13.48], [3.68, 1.25, 13.48], [1.39, 0.01, 14.47], [0.9, 2.76, 14.47], [0.0, 1.17, 15.24], [2.29, 3.92, 15.24], [3.2, 2.33, 16.0], [3.68, 5.08, 16.0], [1.39, 3.84, 17.0], [0.9, 1.1, 17.0], [0.0, 5.0, 17.77], [2.29, 2.25, 17.77], [3.2, 0.66, 18.53], [3.68, 3.41, 18.53], [1.39, 2.18, 19.53], [0.9, 4.92, 19.53], [0.0, 3.33, 20.29], [2.29, 0.59, 20.29], [3.22, 4.52, 21.09], [3.66, 1.76, 21.08], [1.35, 0.49, 22.03], [0.94, 3.23, 22.04], [4.58, 1.66, 22.84], [2.27, 4.45, 22.84], [3.27, 2.91, 23.61], [3.59, 0.16, 23.71], [1.26, 4.27, 24.53], [0.97, 1.52, 24.55], [0.01, 0.01, 25.49], [2.29, 2.75, 25.28], [3.36, 1.39, 26.29], [3.4, 4.14, 26.29], [3.84, 4.15, 44.32], [4.34, 0.03, 43.31], [0.82, 4.15, 42.51], [3.03, 0.03, 41.99], [2.12, 4.15, 41.13], [1.29, 0.03, 40.24], [3.58, 4.15, 39.82], [4.41, 0.03, 38.93], [0.66, 4.16, 38.03], [2.96, 0.03, 37.62], [2.12, 4.15, 36.72], [1.28, 0.03, 35.82], [3.57, 4.15, 35.42], [4.41, 0.03, 34.52], [0.66, 4.16, 33.62], [2.96, 0.03, 33.21], [2.12, 4.15, 32.32], [1.27, 0.03, 31.43], [3.56, 4.16, 30.99], [4.42, 0.03, 30.11], [0.73, 4.15, 29.27], [3.08, 0.03, 28.71], [2.08, 4.16, 27.93], [1.27, 0.03, 27.07], [3.84, 1.4, 44.32], [4.34, 2.78, 43.31], [0.82, 1.41, 42.51], [3.03, 2.78, 41.99], [2.12, 1.4, 41.13], [1.29, 2.78, 40.24], [3.58, 1.4, 39.82], [4.41, 2.78, 38.93], [0.66, 1.41, 38.03], [2.96, 2.78, 37.62], [2.12, 1.4, 36.72], [1.28, 2.78, 35.82], [3.57, 1.4, 35.42], [4.41, 2.78, 34.52], [0.66, 1.41, 33.62], [2.96, 2.78, 33.21], [2.12, 1.4, 32.32], [1.27, 2.78, 31.43], [3.55, 1.4, 30.99], [4.41, 2.78, 30.11], [0.73, 1.41, 29.27], [3.07, 2.78, 28.73], [2.08, 1.4, 27.93], [1.33, 2.78, 27.03]], "largest_force_eV_per_A": 0.062}, "run_times": ["structure search with the learned potential PET-MAD and D3 (96 atoms): 241 s on 16 vCPUs (AMD EPYC).", "r²SCAN+rVV10 potentials and edges of a bulk crystal in our DFT code, 2 runs (6 atoms): 3 to 4 s each on 16 vCPUs (AMD EPYC).", "HSE06 band edges of a bulk crystal in our DFT code, 2 runs (6 atoms): 5 s each on 16 vCPUs (AMD EPYC, Intel Xeon).", "r²SCAN+rVV10 relaxation of a slab in our DFT code, 3 runs (48 to 96 atoms): 33 to 184 s each on 16 vCPUs (AMD EPYC).", "r²SCAN+rVV10 single point of a slab in our DFT code, 3 runs (48 to 96 atoms): 18 to 65 s each on 16 vCPUs (AMD EPYC)."]}